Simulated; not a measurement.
{"film": "amorphous InGaZnO₄ (cooled at 270 K/ps)", "defect": "one H in an oxygen vacancy", "series": "Single H atoms in oxygen vacancies in amorphous InGaZnO₄ (cooled at 270 K/ps), from site to site", "method": "Plane-wave PAW DFT in our DFT code, at the one k-point (¼, ¼, ¼) and at the film's own fixed lattice. r²SCAN found the structures, with the middle of a smooth cutoff at 330 eV in the searches and then at 540 eV. HSE06, DD-PBE0 and HISS are single points at those structures, at 510 eV. DD-PBE0 has 1/ε∞ = 0.279 of exact exchange, by the film's calculated ε∞, and HISS is a double range-separated hybrid. An even number of electrons was relaxed without spin, and then tested for a lower magnetic state in r²SCAN, but in the hybrids only at saddles with a narrow gap. \"HSE06, relaxed\" is no single point, but has each structure converged again in HSE06. At each charge DFT relaxed starting structures about the site, and for a full shell that stayed there a learned potential proposed more. The lowest form at the site was taken, which needn't be the lowest in the cell. Where hops were searched, it then settled, step by step, into any lower minimum that it reaches with its electrons kept, either over less than 0.2 eV or, if that minimum is no hop away, by a way no higher than its lowest hop. Values are for the settled form unless they say otherwise. Only forms with the H on metal were searched, and a hydroxyl beside trapped electrons may lie lower. Further electrons count as the defect's if a metal within 4.2 Å of the H has a good share of them, so their trap may be a new bond beside it. Some starts at −1 moved metals or an O by 1 to 3 Å to make room for one, and how fast such a form arises is unknown. The learned potential followed up only the first round of those starts, and only where that gave a new or lower form. A hop moves an O or H by over 1.5 Å to another site, or changes what an H is bonded to. It keeps any trapped electrons at every minimum and saddle on its way, and in r²SCAN has a barrier back of at least 0.15 eV. Its barrier is r²SCAN's highest saddle over the start, with no zero-point energy or correction for images. Where it has several, those within 0.1 eV of that one were tested too, and some lower ones, as where its prefactor is large. Its rate adds the waiting time over any of them that lengthens the wait by a quarter or more in some method. An untested one may still be the slowest. A rate is along that one way, and counts no time in any minimum but the start. A hop's end may fall further. A single hop may be undone, so these aren't the activation energies of diffusion. Climbing-image nudged elastic bands (NEBs) ran towards the likeliest neighbouring minima. A saddle was sought at each hump, and any that converged was relaxed down both sides, until saddles, or NEBs with no hump, joined the two ends, or a few rounds had run. The lowest hops found are given, with each sort of end in turn. Rates are from harmonic transition-state theory with quantum modes and no thermal expansion, times Skodje and Truhlar's tunnelling factor for a parabolic barrier. A prefactor is one saddle's rate divided by exp(−barrier/kT), so it includes the zero-point energy, which the barrier leaves out. Every method's rate has r²SCAN's prefactor, in which any other mode within 15 cm⁻¹ of zero counts as 15. The modes are the whole cell's, at the lower cutoff. Structures and charges are r²SCAN's. In, Ga and Zn count as bonded to O within 2.65, 2.35 and 2.5 Å, and to H within 2.45, 2.2 and 2.25. A bond to O is broken or made if it passes that by 0.15 Å on both sides. Coordinates are in Å from the O, the vacant site, the H or the middle of two H.", "film's_making": "The film is modelled by 8 cubic, periodic and stoichiometric cells of 168 atoms, with no surface and no hydrogen of their own. A learned potential cooled each from a melt, at 270 K/ps from 1,900 to 700 K, at no pressure. r²SCAN relaxed the cells to zero pressure, though a cube keeps a shear stress of about 1 GPa, and aged them: it put a vacancy (neutral, and +2) or a proton at each O, or a hydride beside each metal atom, relaxed, undid that and relaxed again, and kept any form that was over 0.04 eV lower with no O–O or metal–metal bond. A wider search can still find lower ones. A sputtered or ALD film isn't made so, and its structure may differ.", "known_errors": "At 34 sites r²SCAN's search was repeated with twice the effort and another seed. Of their 50 lowest barriers, 37 stayed within 0.05 eV. The rest moved by a median of 24%, and three several-fold, mostly as the defect began in another form. At the full cutoff and with opposite finite differences, 12 hops' r²SCAN prefactors moved by 0.08 of a decade (root mean square; 20%), but the harmonic approximation itself wasn't tested. Converged again in cells eight times as large, in r²SCAN at the lower cutoff, 61 barriers moved by 0.10 eV (root mean square; 12% of their mean), and most where the defect rearranges the film widely. Nine more had saddles whose filled level lay over r²SCAN's conduction edge or within 0.3 eV of it, and at least four of those ionised. Even with their electrons kept at the defect, the nine fell by 25% on average (17% in HSE06 at those structures), and two by over 75%. At the same structures, 31 r²SCAN barriers differed in VASP by 0.05 eV (root mean square; 6%). Against the RPA at the same structures, 36 barriers of defects with H were on average 12% lower in r²SCAN, and 7 to 8% in HSE06 and DD-PBE0, while HISS's scattered by 12%. For 24 of bare vacancies, the root mean square difference was 5% in HSE06 and DD-PBE0, 10% in r²SCAN and 14% in HISS.", "lab_check": "We found no measured barrier or rate that is known to be this defect's, so these values are unchecked. Models of films' anneals and transistors' drift that were built on like calculations have missed their tests against measurements.", "cell": {"atoms": "In24 Ga24 Zn24 O96", "side_Å": 12.91, "film's_density_g/cm³": 5.75}, "site": "cell 5, site 122 (InGa2), an O that was chosen at random, apart from its cell's others, but its defect then led to a lower form of the cell, in which it needn't be a typical one", "charges": [{"charge": "+1", "start": {"vacant_O_site_in_the_perfect_film": {"its_metals_(and_how_many_O_each_has)": "Ga at 1.82 Å (4 O), Ga at 1.82 Å (4 O), In at 2.09 Å (5 O)", "Bader_charge_e": -1.3, "electron's_potential_energy_over_the_mean_at_O_eV": -0.19}, "hydrogen_is": "H on metal", "hydrogen": [{"nearest_O_Å": 2.671, "its_metals": "Ga at 1.61 Å (3 O), Ga at 1.75 Å (4 O)", "Bader_charge_e": -0.44}]}, "search": "49 relaxations at neighbouring places, 40 NEBs and 43 saddles", "hops": [{"hop": "from H on metal to a hydroxyl", "saddles_on_the_way": 1, "H_moves_Å": [3.61], "film's_change": {"furthest_move": "O by 0.57 Å", "move_over_0.5_Å": "2 O", "bonds_broken": "1 Zn–O"}, "saddle": {"its_unstable_mode_moves_most": "H", "hydrogen": [{"nearest_O_Å": 1.566, "its_metals": "Ga at 1.72 Å (3 O), Ga at 1.96 Å (4 O)", "Bader_charge_e": -0.14}], "atoms_within_3.5_Å_of_the_moving_H_xyz": "H 0.00 0.00 0.00; O -0.59 -1.44 -0.18; Ga -0.59 1.61 -0.21; Ga 1.64 0.51 0.94; In 1.23 -2.15 -0.74; O 0.50 0.45 2.60; O -2.41 1.07 -0.63; O 2.15 -1.27 1.16; In -2.64 -1.09 -0.26; O 1.25 -0.56 -2.59; O -2.42 -0.13 1.94; O 2.98 0.73 -0.74; Zn -1.16 1.41 2.60; O -0.45 2.68 -1.67; O -0.68 2.88 1.21", "imaginary_wavenumber_cm⁻¹": 951}, "end": {"hydrogen_is": "a hydroxyl", "hydrogen": [{"nearest_O_Å": 0.972, "next_O_Å": 2.53, "between_those_O_Å": 3.28, "nearest_O's_metals": "In at 2.18 Å (5 O), In at 2.20 Å (5 O), Zn at 2.44 Å (4 O)", "Bader_charge_e": 0.58}], "trapped_electrons": {"in_a_bond_whose_level_is_mixed_with_r²SCAN's_highest_valence_state,_or_lies_under_it": "Ga with 3 O (and gains 0.77 e), Ga with 4 O (and gains 0.48 e)", "closest_of_those_metals": "Ga–Ga at 2.46 Å, against 3.52 in the perfect film"}}, "end_over_the_start_eV": {"r²SCAN": -0.56, "HSE06": -0.6, "DD-PBE0": -0.59, "HISS": -0.54, "HSE06, relaxed": -0.6}, "barrier_eV": {"HSE06, relaxed": 1.0}, "barrier's_range_across_methods": {"eV": 0.21, "percent_of_their_mean": 20}, "zero-point_change_eV": -0.09, "rates": {"100 °C": {"prefactor_THz": 240.0, "log10_of_the_rate_per_second": {"r²SCAN": 1.8, "HSE06": 1.0, "DD-PBE0": 0.6, "HISS": -1.0, "HSE06, relaxed": 0.9}, "range_in_decades": 2.8, "H's_rate_over_D's": 2.8}, "250 °C": {"prefactor_THz": 110.0, "log10_of_the_rate_per_second": {"r²SCAN": 5.0, "HSE06": 4.5, "DD-PBE0": 4.2, "HISS": 3.0, "HSE06, relaxed": 4.4}, "range_in_decades": 2.0, "H's_rate_over_D's": 2.0}, "400 °C": {"prefactor_THz": 76.0, "log10_of_the_rate_per_second": {"r²SCAN": 6.9, "HSE06": 6.5, "DD-PBE0": 6.2, "HISS": 5.3, "HSE06, relaxed": 6.4}, "range_in_decades": 1.6, "H's_rate_over_D's": 1.7}}}, {"hop": "from H on metal to a hydroxyl", "saddles_on_the_way": 1, "H_moves_Å": [2.45], "film's_change": {"furthest_move": "In by 0.43 Å", "bonds_broken": "1 In–O"}, "saddle": {"its_unstable_mode_moves_most": "H", "hydrogen": [{"nearest_O_Å": 1.497, "its_metals": "Ga at 1.86 Å (3 O)", "Bader_charge_e": 0.03}], "imaginary_wavenumber_cm⁻¹": 1254}, "end": {"hydrogen_is": "a hydroxyl", "hydrogen": [{"nearest_O_Å": 0.986, "next_O_Å": 1.98, "between_those_O_Å": 2.95, "nearest_O's_metals": "Ga at 1.92 Å (4 O), Ga at 2.00 Å (4 O)", "Bader_charge_e": 0.61}], "trapped_electrons": {"of_the_highest_filled_level": "Ga with 3 O has 10% (and gains 0.74 e), Ga with 4 O has 7% (and gains 0.51 e), Zn with 6 O has 4% (and gains -0.01 e)", "closest_of_those_metals": "Ga–Ga at 2.46 Å, against 3.52 in the perfect film"}}, "end_over_the_start_eV": {"r²SCAN": -0.41, "HSE06": -0.46, "DD-PBE0": -0.45, "HISS": -0.36, "HSE06, relaxed": -0.47}, "barrier_eV": {"HSE06": 1.08, "DD-PBE0": 1.12, "HISS": 1.3, "HSE06, relaxed": 1.08}, "barrier's_range_across_methods": {"eV": 0.28, "percent_of_their_mean": 25}, "zero-point_change_eV": -0.11, "rates": {"100 °C": {"prefactor_THz": 430.0, "log10_of_the_rate_per_second": {"r²SCAN": 0.8, "HSE06": 0.1, "DD-PBE0": -0.5, "HISS": -3.0, "HSE06, relaxed": 0.0}, "range_in_decades": 3.8, "H's_rate_over_D's": 4.6}, "250 °C": {"prefactor_THz": 110.0, "log10_of_the_rate_per_second": {"r²SCAN": 4.2, "HSE06": 3.7, "DD-PBE0": 3.3, "HISS": 1.5, "HSE06, relaxed": 3.6}, "range_in_decades": 2.7, "H's_rate_over_D's": 2.5}, "400 °C": {"prefactor_THz": 65.0, "log10_of_the_rate_per_second": {"r²SCAN": 6.1, "HSE06": 5.7, "DD-PBE0": 5.4, "HISS": 4.0, "HSE06, relaxed": 5.7}, "range_in_decades": 2.1, "H's_rate_over_D's": 2.0}}}, {"hop": "H moves among the metals", "saddles_on_the_way": 3, "H_moves_Å": [3.1], "film's_change": {"furthest_move": "Ga by 2.00 Å", "move_over_0.5_Å": "3 Ga, 11 O, 1 In and 4 Zn", "bonds_broken": "4 In–O, 3 Ga–O and 4 Zn–O", "bonds_made": "5 In–O, 3 Ga–O and 2 Zn–O"}, "saddle": {"its_unstable_mode_moves_most": "H", "hydrogen": [{"nearest_O_Å": 2.536, "its_metals": "In at 1.77 Å (4 O)", "Bader_charge_e": -0.35}], "imaginary_wavenumber_cm⁻¹": 105}, "end": {"hydrogen_is": "H on metal", "hydrogen": [{"nearest_O_Å": 2.582, "its_metals": "In at 1.78 Å (4 O)", "Bader_charge_e": -0.38}]}, "end_over_the_start_eV": {"r²SCAN": 1.59, "HSE06": 1.62, "DD-PBE0": 1.63, "HISS": 1.73, "HSE06, relaxed": 1.63}, "barrier's_range_across_methods": {"eV": 0.27, "percent_of_their_mean": 14}, "zero-point_change_eV": -0.07, "other_saddles_that_slow_it": [{"over_r²SCAN's_highest_eV": {"r²SCAN": -0.05, "HSE06": -0.03, "DD-PBE0": -0.03, "HISS": -0.01}, "imaginary_wavenumber_cm⁻¹": 34, "zero-point_change_eV": -0.08, "prefactor_THz": {"100 °C": 980.0, "250 °C": 670.0, "400 °C": 560.0}}], "rates": {"100 °C": {"prefactor_THz": 910.0, "log10_of_the_rate_per_second": {"r²SCAN": -9.6, "HSE06": -10.3, "DD-PBE0": -10.7, "HISS": -13.0, "HSE06, relaxed": -9.3}, "range_in_decades": 3.7, "H's_rate_over_D's": 1.5}, "250 °C": {"prefactor_THz": 650.0, "log10_of_the_rate_per_second": {"r²SCAN": -2.8, "HSE06": -3.3, "DD-PBE0": -3.6, "HISS": -5.2, "HSE06, relaxed": -2.6}, "range_in_decades": 2.7, "H's_rate_over_D's": 1.3}, "400 °C": {"prefactor_THz": 560.0, "log10_of_the_rate_per_second": {"r²SCAN": 1.0, "HSE06": 0.6, "DD-PBE0": 0.4, "HISS": -0.9, "HSE06, relaxed": 1.2}, "range_in_decades": 2.1, "H's_rate_over_D's": 1.2}}, "notes": ["Its rates, and H's over D's (in r²SCAN), count the other saddle given too, while the barrier and the prefactor beside them are those of r²SCAN's highest alone. A height over it is from single points at both saddles, as the search left them, with spin tested only at a narrow gap. Relaxed HSE06 takes HSE06's."]}]}], "note_on_the_runs": "A run of rough relaxations has up to four, with the time of all and the steps of the longest.", "run_times": ["rough r²SCAN relaxations of a search, in our DFT code, 35 runs (168 atoms): 320 to 731 s each on 8 vCPUs (AMD EPYC, Intel Xeon).", "rough r²SCAN bands, with their saddles and descents, in our DFT code, 73 runs (168 atoms): 118 to 2,591 s each on 8 vCPUs (AMD EPYC, Intel Xeon).", "r²SCAN saddle search and single point, in our DFT code, 3 runs (168 atoms): 261 to 313 s each on 8 vCPUs (AMD EPYC, Intel Xeon).", "single points in HSE06, DD-PBE0, HISS, with the search for lower states, in our DFT code, 6 runs (168 atoms): 37 to 56 s each on one H200.", "HSE06 saddle search and single point, in our DFT code, 3 runs (168 atoms): 27 to 46 s each on one H200.", "r²SCAN relaxation and single point, in our DFT code, 3 runs (168 atoms): 174 to 341 s each on 8 vCPUs (AMD EPYC).", "HSE06 relaxation and single point, in our DFT code, 3 runs (168 atoms): 29 to 32 s each on one H200.", "the whole cell's rough r²SCAN force constants, by finite differences, in our DFT code, 4 runs (168 atoms): 170 to 194 s each on one H200.", "the whole cell's rough r²SCAN force constants, by finite differences, in our DFT code (168 atoms): 176 s on one H100.", "single points in r²SCAN, HSE06, DD-PBE0, HISS, with the search for lower states, in our DFT code, 2 runs (168 atoms): 40 to 45 s each on one H100."]}